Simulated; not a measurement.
{"formula": "TlSeO4", "space_group": "R-3", "property": "Bader charges", "method": {"name": "r²SCAN, with Bader's analysis of the density", "program": "our DFT code", "known_error": "In our tests on over 100 crystals, our DFT code's and VASP's mean charges of an element differed by 0.01 e in the median, and by about 0.3 e at most, in perchlorates, where our DFT code's match a calculation with all the electrons."}, "notes": ["Sites are numbered by element in the order of the structure's list, and are given only where an element's atoms differ by 0.05 e or more.", "A Bader charge is not an oxidation state: in a salt it's usually smaller, and in an alloy it also counts how the atoms share the space.", "Our own script averages the atoms' charges, and gives any maximum of the density on a bond between two like atoms of a non-metal or metalloid to those atoms.", "The values leave out spin–orbit coupling.", "The remaining notes are on the crystal's structure and ground state.", "The gap in r²SCAN is typically 20 to 30% too narrow, by our tests."], "values": {"mean_charges_e": {"Tl": 1.35, "Se": 2.95, "O": -1.07}, "charges_of_unlike_sites_e": {"Tl1": 0.87, "Tl2": 1.82}, "mean_basin_volumes_Å3": {"Tl": 22.7, "Se": 8.5, "O": 16.1}}, "structure": {"cell": {"a": 5.137, "c": 25.231}, "sites": [["Tl", "3a", 0, 0, 0], ["Tl", "3b", 0, 0, 0.5], ["Se", "6c", 0, 0, 0.2421], ["O", "6c", 0, 0, 0.3063], ["O", "18f", 0.0028, 0.3065, 0.7798]], "relaxed_in": "r²SCAN", "starting_structure": "a guess, made by putting other elements into another crystal's structure, and relaxing or resizing it with learned potentials"}, "ground_state": {"method": "r²SCAN", "program": "our DFT code", "energy_above_hull_meV_per_atom": 0, "magnetic_order": "none"}, "run_times": {"this_property": ["Our DFT code, r²SCAN single point with Bader charges (12 atoms, 242 k-points): 32 s on 4 vCPUs (Intel Xeon)."]}}